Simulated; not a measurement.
{"film": "amorphous In–Ga–Zn oxide (In:Ga:Zn = 1:1:2)", "defect": "an added H₂ molecule", "series": "H₂ molecules in amorphous In–Ga–Zn oxide (In:Ga:Zn = 1:1:2), from site to site", "method": "Plane-wave PAW DFT in our DFT code, at the one k-point (¼, ¼, ¼) and at the film's own fixed lattice. r²SCAN found the structures, with the middle of a smooth cutoff at 330 eV in the searches and then at 540 eV. HSE06, DD-PBE0 and HISS are single points at those structures, at 510 eV. DD-PBE0 has 1/ε∞ = 0.28 of exact exchange, by the film's calculated ε∞, and HISS is a double range-separated hybrid. An even number of electrons was relaxed without spin, and then tested for a lower magnetic state in r²SCAN, but in the hybrids only at saddles with a narrow gap. \"HSE06, relaxed\" is no single point, but has each structure converged again in HSE06. At each charge DFT relaxed starting structures about the site, and for a full shell that stayed there a learned potential proposed more. The lowest form at the site was taken, which needn't be the lowest in the cell. Where hops were searched, it then settled, step by step, into any lower minimum that it reaches with its electrons kept, either over less than 0.2 eV or, if that minimum is no hop away, by a way no higher than its lowest hop. Values are for the settled form unless they say otherwise. Only intact H₂ was searched, and a split pair may lie lower. Its turning is treated as a harmonic vibration, which is crude in a wide void. A hop moves an O or H by over 1.5 Å to another site, or changes what an H is bonded to. It keeps any trapped electrons at every minimum and saddle on its way, and in r²SCAN has a barrier back of at least 0.15 eV. Its barrier is r²SCAN's highest saddle over the start, with no zero-point energy or correction for images. Where it has several, those within 0.1 eV of that one were tested too, and some lower ones, as where its prefactor is large. Its rate adds the waiting time over any of them that lengthens the wait by a quarter or more in some method. An untested one may still be the slowest. A rate is along that one way, and counts no time in any minimum but the start. A hop's end may fall further. A single hop may be undone, so these aren't the activation energies of diffusion. Climbing-image nudged elastic bands (NEBs) ran towards the likeliest neighbouring minima. A saddle was sought at each hump, and any that converged was relaxed down both sides, until saddles, or NEBs with no hump, joined the two ends, or a few rounds had run. The lowest hops found are given, with each sort of end in turn. Rates are from harmonic transition-state theory with quantum modes and no thermal expansion, times Skodje and Truhlar's tunnelling factor for a parabolic barrier. A prefactor is one saddle's rate divided by exp(−barrier/kT), so it includes the zero-point energy, which the barrier leaves out. Every method's rate has r²SCAN's prefactor, in which any other mode within 15 cm⁻¹ of zero counts as 15. The modes are the whole cell's, at the lower cutoff. Structures and charges are r²SCAN's. In, Ga and Zn count as bonded to O within 2.65, 2.35 and 2.5 Å, and to H within 2.45, 2.2 and 2.25. A bond to O is broken or made if it passes that by 0.15 Å on both sides. Coordinates are in Å from the O, the vacant site, the H or the middle of two H.", "film's_making": "The film is modelled by 8 cubic, periodic and stoichiometric cells of 162 atoms, with no surface and no hydrogen of their own. A learned potential cooled each from a melt, at 30 K/ps from 1,900 to 700 K, at no pressure. Most compositions were cooled more slowly, but those like this one then tend to crystallise. r²SCAN relaxed the cells to zero pressure, though a cube keeps a shear stress of about 1 GPa, and aged them: it put a vacancy (neutral, and +2) or a proton at each O, or a hydride beside each metal atom, relaxed, undid that and relaxed again, and kept any form that was over 0.04 eV lower with no O–O or metal–metal bond. A wider search can still find lower ones. A sputtered or ALD film isn't made so, and its structure may differ.", "known_errors": "At 34 sites r²SCAN's search was repeated with twice the effort and another seed. Of their 50 lowest barriers, 37 stayed within 0.05 eV. The rest moved by a median of 24%, and three several-fold, mostly as the defect began in another form. At the full cutoff and with opposite finite differences, 12 hops' r²SCAN prefactors moved by 0.08 of a decade (root mean square; 20%), but the harmonic approximation itself wasn't tested. Converged again in cells eight times as large, in r²SCAN at the lower cutoff, 61 barriers moved by 0.10 eV (root mean square; 12% of their mean), and most where the defect rearranges the film widely. Nine more had saddles whose filled level lay over r²SCAN's conduction edge or within 0.3 eV of it, and at least four of those ionised. Even with their electrons kept at the defect, the nine fell by 25% on average (17% in HSE06 at those structures), and two by over 75%. At the same structures, 31 r²SCAN barriers differed in VASP by 0.05 eV (root mean square; 6%). Against the RPA at the same structures, 36 barriers of defects with H were on average 12% lower in r²SCAN, and 7 to 8% in HSE06 and DD-PBE0, while HISS's scattered by 12%. For 24 of bare vacancies, the root mean square difference was 5% in HSE06 and DD-PBE0, 10% in r²SCAN and 14% in HISS.", "lab_check": "We found no measured barrier or rate that is known to be this defect's, so these values are unchecked. Models of films' anneals and transistors' drift that were built on like calculations have missed their tests against measurements.", "cell": {"atoms": "In18 Ga18 Zn36 O90", "side_Å": 12.61, "film's_density_g/cm³": 5.67}, "site": "cell 3, site 75, an O that was chosen beside its cell's widest void", "charges": [{"charge": "0", "start": {"hydrogen_is": "H₂", "hydrogen": [{"nearest_O_Å": 2.015, "other_H_Å": 0.746, "Bader_charge_e": 0.05}, {"nearest_O_Å": 2.318, "other_H_Å": 0.746, "Bader_charge_e": -0.07}]}, "search": "66 relaxations at neighbouring places, 54 NEBs and 52 saddles", "hops": [{"hop": "from H₂ to one H on metal and a hydroxyl", "saddles_on_the_way": 2, "H_moves_Å": [1.14, 2.44], "film's_change": {"furthest_move": "O by 0.88 Å", "move_over_0.5_Å": "2 O", "bonds_broken": "1 Zn–O"}, "saddle": {"its_unstable_mode_moves_most": "H", "hydrogen": [{"nearest_O_Å": 1.284, "next_O_Å": 2.73, "between_those_O_Å": 3.35, "nearest_O's_metals": "Ga at 1.84 Å (4 O), Ga at 1.87 Å (5 O)", "other_H_Å": 0.948, "Bader_charge_e": 0.4}, {"nearest_O_Å": 2.227, "its_metals": "Zn at 1.76 Å (4 O)", "other_H_Å": 0.948, "Bader_charge_e": -0.38}], "atoms_within_3.5_Å_of_the_moving_H_xyz": "H 0.00 0.00 0.00; H 0.74 -0.59 -0.08; O -0.89 0.92 0.12; Zn 0.85 -1.93 1.05; Zn 1.54 1.31 1.41; O 1.18 -0.33 2.43; Ga -0.69 2.49 -0.87; Ga -2.40 0.92 1.18; O -0.55 -2.80 -0.04; O 1.63 -0.40 -2.46; O 1.06 2.89 0.24; O 3.07 0.97 0.11; Ga 3.10 -0.17 -1.35; O -2.30 -0.31 2.50; Zn -0.57 -0.58 3.36", "imaginary_wavenumber_cm⁻¹": 647}, "end": {"hydrogen_is": "one H on metal and a hydroxyl", "hydrogen": [{"nearest_O_Å": 0.996, "next_O_Å": 2.83, "between_those_O_Å": 2.81, "nearest_O's_metals": "Ga at 1.88 Å (4 O), Ga at 1.93 Å (5 O)", "other_H_Å": 1.498, "Bader_charge_e": 0.59}, {"nearest_O_Å": 2.488, "its_metals": "Zn at 1.63 Å (4 O)", "other_H_Å": 1.498, "Bader_charge_e": -0.45}]}, "end_over_the_start_eV": {"r²SCAN": 0.18, "HSE06": 0.16, "DD-PBE0": 0.17, "HISS": 0.26, "HSE06, relaxed": 0.16}, "barrier_eV": {"r²SCAN": 0.4, "HSE06": 0.41, "DD-PBE0": 0.43, "HISS": 0.51, "HSE06, relaxed": 0.42}, "barrier's_range_across_methods": {"eV": 0.11, "percent_of_their_mean": 25}, "zero-point_change_eV": -0.04, "rates": {"100 °C": {"prefactor_THz": 11.0, "log10_of_the_rate_per_second": {"r²SCAN": 7.6, "HSE06": 7.5, "DD-PBE0": 7.2, "HISS": 6.2, "HSE06, relaxed": 7.4}, "range_in_decades": 1.4, "H's_rate_over_D's": 2.4}, "250 °C": {"prefactor_THz": 5.5, "log10_of_the_rate_per_second": {"r²SCAN": 8.9, "HSE06": 8.8, "DD-PBE0": 8.6, "HISS": 7.8, "HSE06, relaxed": 8.7}, "range_in_decades": 1.0, "H's_rate_over_D's": 2.2}, "400 °C": {"prefactor_THz": 3.6, "log10_of_the_rate_per_second": {"r²SCAN": 9.5, "HSE06": 9.5, "DD-PBE0": 9.3, "HISS": 8.7, "HSE06, relaxed": 9.4}, "range_in_decades": 0.8, "H's_rate_over_D's": 2.0}}}, {"hop": "from H₂ to one H on metal and a hydroxyl", "saddles_on_the_way": 2, "H_moves_Å": [2.11, 2.29], "film's_change": {"furthest_move": "O by 0.52 Å", "move_over_0.5_Å": "1 O", "bonds_made": "1 Ga–O and 1 Zn–O"}, "saddle": {"its_unstable_mode_moves_most": "H", "hydrogen": [{"nearest_O_Å": 1.317, "next_O_Å": 2.9, "between_those_O_Å": 2.9, "nearest_O's_metals": "Ga at 1.87 Å (4 O), Ga at 1.99 Å (5 O), Zn at 2.30 Å (5 O), Zn at 2.37 Å (4 O)", "its_metals": "Zn at 1.81 Å (4 O)", "other_H_Å": 0.95, "Bader_charge_e": 0.36}, {"nearest_O_Å": 2.251, "its_metals": "Zn at 1.71 Å (4 O)", "other_H_Å": 0.95, "Bader_charge_e": -0.33}], "atoms_within_3.5_Å_of_the_moving_H_xyz": "H 0.00 0.00 0.00; H 0.71 0.62 0.08; O -0.90 -0.95 0.17; Zn 0.83 -0.17 1.60; Ga -0.26 -2.65 -0.24; Ga -2.07 -0.71 1.77; O 1.19 -2.27 -1.35; Zn -2.64 -0.40 -1.23; O -1.07 -0.68 -2.65; O 1.49 1.38 -2.17; In 1.02 -0.56 -2.78; O -0.56 -0.71 2.93; O -0.79 2.89 0.67; O 2.31 -1.35 1.87; O 1.07 1.48 2.76; O 3.41 -0.17 -0.52; O -3.40 -0.28 0.58", "imaginary_wavenumber_cm⁻¹": 896}, "end": {"hydrogen_is": "one H on metal and a hydroxyl", "hydrogen": [{"nearest_O_Å": 0.992, "next_O_Å": 2.63, "between_those_O_Å": 2.77, "nearest_O's_metals": "Ga at 1.89 Å (4 O), Ga at 2.09 Å (5 O), Zn at 2.28 Å (5 O)", "other_H_Å": 1.506, "Bader_charge_e": 0.57}, {"nearest_O_Å": 2.445, "its_metals": "Zn at 1.57 Å (3 O)", "other_H_Å": 1.506, "Bader_charge_e": -0.41}]}, "end_over_the_start_eV": {"r²SCAN": 0.48, "HSE06": 0.47, "DD-PBE0": 0.48, "HISS": 0.57, "HSE06, relaxed": 0.47}, "barrier_eV": {"r²SCAN": 0.8, "HSE06": 0.84, "DD-PBE0": 0.86, "HISS": 0.99, "HSE06, relaxed": 0.84}, "barrier's_range_across_methods": {"eV": 0.19, "percent_of_their_mean": 22}, "zero-point_change_eV": -0.04, "rates": {"100 °C": {"prefactor_THz": 13.0, "log10_of_the_rate_per_second": {"r²SCAN": 2.3, "HSE06": 1.8, "DD-PBE0": 1.5, "HISS": -0.3, "HSE06, relaxed": 1.8}, "range_in_decades": 2.6, "H's_rate_over_D's": 2.5}, "250 °C": {"prefactor_THz": 6.4, "log10_of_the_rate_per_second": {"r²SCAN": 5.1, "HSE06": 4.7, "DD-PBE0": 4.5, "HISS": 3.2, "HSE06, relaxed": 4.7}, "range_in_decades": 1.9, "H's_rate_over_D's": 2.2}, "400 °C": {"prefactor_THz": 4.2, "log10_of_the_rate_per_second": {"r²SCAN": 6.6, "HSE06": 6.3, "DD-PBE0": 6.2, "HISS": 5.2, "HSE06, relaxed": 6.3}, "range_in_decades": 1.5, "H's_rate_over_D's": 2.0}}}, {"hop": "H₂ moves to another place", "saddles_on_the_way": 3, "H_moves_Å": [6.1, 6.52], "film's_change": {"furthest_move": "O by 0.82 Å", "move_over_0.5_Å": "1 O and 1 Zn", "bonds_broken": "1 Zn–O"}, "saddle": {"its_unstable_mode_moves_most": "H", "hydrogen": [{"nearest_O_Å": 2.014, "its_metals": "In at 2.39 Å (5 O)", "other_H_Å": 0.74, "Bader_charge_e": -0.04}, {"nearest_O_Å": 2.02, "other_H_Å": 0.74, "Bader_charge_e": 0.02}], "atoms_within_3.5_Å_of_the_moving_H_xyz": "H 0.00 0.00 0.00; H 0.46 0.54 0.21; O 0.35 -1.64 -1.11; O -1.26 1.44 -1.19; Ga 1.82 -1.39 0.05; In -0.27 -0.08 -2.37; O 1.76 -0.42 1.60; O -0.05 1.98 1.52; Ga -2.08 1.39 0.46; O -1.94 0.01 1.67; Zn 0.13 0.21 2.61; Zn 0.32 2.65 -0.98; O 1.16 1.47 -2.42; O 3.07 -0.59 -1.11; O 2.12 2.75 -0.18", "imaginary_wavenumber_cm⁻¹": 250}, "end": {"hydrogen_is": "H₂", "hydrogen": [{"nearest_O_Å": 2.27, "its_metals": "Zn at 2.06 Å (3 O)", "other_H_Å": 0.752, "Bader_charge_e": -0.05}, {"nearest_O_Å": 2.158, "its_metals": "Zn at 2.17 Å (3 O)", "other_H_Å": 0.752, "Bader_charge_e": 0.03}]}, "end_over_the_start_eV": {"r²SCAN": 0.44, "HSE06": 0.51, "DD-PBE0": 0.51, "HISS": 0.55}, "barrier_eV": {"r²SCAN": 1.0, "HSE06": 0.99, "DD-PBE0": 0.99, "HISS": 1.0, "HSE06, relaxed": 0.99}, "barrier's_range_across_methods": {"eV": 0.01, "percent_of_their_mean": 1}, "zero-point_change_eV": 0.05, "other_saddles_that_slow_it": [{"over_r²SCAN's_highest_eV": {"r²SCAN": -0.08, "HSE06": -0.06, "DD-PBE0": -0.06, "HISS": -0.08}, "imaginary_wavenumber_cm⁻¹": 34, "zero-point_change_eV": 0.07, "prefactor_THz": {"100 °C": 0.17, "250 °C": 0.26, "400 °C": 0.3}}], "rates": {"100 °C": {"prefactor_THz": 1.3, "log10_of_the_rate_per_second": {"r²SCAN": -1.6, "HSE06": -1.6, "DD-PBE0": -1.6, "HISS": -1.6, "HSE06, relaxed": -1.6}, "range_in_decades": 0.0, "H's_rate_over_D's": 0.9}, "250 °C": {"prefactor_THz": 1.9, "log10_of_the_rate_per_second": {"r²SCAN": 2.3, "HSE06": 2.3, "DD-PBE0": 2.3, "HISS": 2.3, "HSE06, relaxed": 2.3}, "range_in_decades": 0.0, "H's_rate_over_D's": 1.0}, "400 °C": {"prefactor_THz": 2.2, "log10_of_the_rate_per_second": {"r²SCAN": 4.4, "HSE06": 4.4, "DD-PBE0": 4.4, "HISS": 4.4, "HSE06, relaxed": 4.4}, "range_in_decades": 0.0, "H's_rate_over_D's": 1.0}}, "notes": ["At the end, relaxing in HSE06 led to another structure, with a move of 1.6 Å, so that has no value.", "Its rates, and H's over D's (in r²SCAN), count the other saddle given too, while the barrier and the prefactor beside them are those of r²SCAN's highest alone. A height over it is from single points at both saddles, as the search left them, with spin tested only at a narrow gap. Relaxed HSE06 takes HSE06's."]}], "notes": ["It also shifts to and from a neighbouring place, over less than 0.2 eV and with too low a barrier back to count as a hop."]}], "note_on_the_runs": "A run of rough relaxations has up to four, with the time of all and the steps of the longest.", "run_times": ["rough r²SCAN relaxations of a search, in our DFT code, 18 runs (164 atoms): 66 to 542 s each on 8 vCPUs (AMD EPYC).", "rough r²SCAN bands, with their saddles and descents, in our DFT code, 54 runs (164 atoms): 91 to 1,818 s each on 8 vCPUs (AMD EPYC, Intel Xeon).", "r²SCAN saddle search and single point, in our DFT code, 3 runs (164 atoms): 239 to 291 s each on 8 vCPUs (AMD EPYC).", "single points in HSE06, DD-PBE0, HISS, with the search for lower states, in our DFT code, 6 runs (164 atoms): 35 to 46 s each on one H200.", "HSE06 saddle search and single point, in our DFT code, 3 runs (164 atoms): 27 to 39 s each on one H200.", "r²SCAN relaxation and single point, in our DFT code, 3 runs (164 atoms): 222 to 270 s each on 8 vCPUs (AMD EPYC).", "HSE06 relaxation and single point, in our DFT code, 3 runs (164 atoms): 22 to 35 s each on one H200.", "the whole cell's rough r²SCAN force constants, by finite differences, in our DFT code, 4 runs (164 atoms): 152 to 185 s each on one H200.", "the whole cell's rough r²SCAN force constants, by finite differences, in our DFT code (164 atoms): 165 s on one H100.", "single points in r²SCAN, HSE06, DD-PBE0, HISS, with the search for lower states, in our DFT code, 2 runs (164 atoms): 53 to 55 s each on one H100."]}